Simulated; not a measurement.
{"formula": "Sr4Hf3ZrO12", "space_group": "P-1", "property": "Bader charges", "method": {"name": "r²SCAN, with Bader's analysis of the density", "program": "our DFT code", "known_error": "In our tests on over 100 crystals, our DFT code's and VASP's mean charges of an element differed by 0.01 e in the median, and by about 0.3 e at most, in perchlorates, where our DFT code's match a calculation with all the electrons."}, "notes": ["A Bader charge is not an oxidation state: in a salt it's usually smaller, and in an alloy it also counts how the atoms share the space.", "Our own script averages the atoms' charges, and gives any maximum of the density on a bond between two like atoms of a non-metal or metalloid to those atoms.", "The values leave out spin–orbit coupling.", "The remaining notes are on the crystal's structure and ground state.", "The gap in r²SCAN is typically 20 to 30% too narrow, by our tests."], "values": {"mean_charges_e": {"Sr": 1.62, "Hf": 2.68, "Zr": 2.65, "O": -1.43}, "mean_basin_volumes_Å3": {"Sr": 16.3, "Hf": 9.8, "Zr": 9.9, "O": 14.1}}, "structure": {"cell": {"a": 5.775, "b": 5.808, "c": 8.176, "alpha": 89.99, "beta": 89.99, "gamma": 90}, "sites": [["Sr", "2i", 0.0059, 0.4725, 0.2493], ["Sr", "2i", 0.4941, 0.9727, 0.2493], ["Hf", "1a", 0, 0, 0], ["Hf", "1b", 0, 0, 0.5], ["Hf", "1e", 0.5, 0.5, 0], ["Zr", "1h", 0.5, 0.5, 0.5], ["O", "2i", 0.0701, 0.9843, 0.7501], ["O", "2i", 0.2139, 0.716, 0.4629], ["O", "2i", 0.2184, 0.7185, 0.0368], ["O", "2i", 0.2816, 0.2184, 0.0371], ["O", "2i", 0.284, 0.2142, 0.4627], ["O", "2i", 0.4291, 0.4836, 0.7511]], "relaxed_in": "r²SCAN", "starting_structure": "a guess, made by putting other elements into another crystal's structure, and relaxing or resizing it with learned potentials"}, "ground_state": {"method": "r²SCAN", "program": "our DFT code", "energy_above_hull_meV_per_atom": 0, "magnetic_order": "none"}, "run_times": {"this_property": ["Our DFT code, r²SCAN single point with Bader charges (20 atoms, 150 k-points): 19 s on 16 vCPUs (AMD EPYC)."]}}